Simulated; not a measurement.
{"reaction": "WCl5 + cyclo[OSiH2OSiH2OSiH2OSiH2] → W(OSiH2OSiH2OSiH2OSiH2Cl)Cl4", "site": "cyclo[OSiH2OSiH2OSiH2OSiH2] stands for a siloxane ring of four Si. The surface is silica.", "what": "Exchange, which opens the ring. It breaks W–Cl and Si–O, and makes W–O and Si–Cl.", "about": "In area-selective deposition, unwanted growth often starts at a few sites or flaws of the surface that should stay bare. This is one first reaction at such a site, of a precursor, a fragment of one, an inhibitor, a co-reactant or a by-product. The second reactant is a small molecule that stands for one site of a surface, and its other groups only cap the bonds that would go on into the solid. It's free in the gas, so it lacks the solid's stiffness, crowding and neighbouring sites, and a cap that bends round and binds can set a value or a trend. Each molecule is taken as a monomer, though some dimerise, as many of Al's do. The entropies and rates are those of two free molecules, so they don't give a chance of sticking to a surface. The reaction was listed by rule, so the same pair may react faster in another way, and its molecules may never have been made. A complex may be held by a cap, and needn't be the lowest. Formulas show which atoms were joined at the start, and no multiple bonds.", "method": {"program": "PySCF 2.15.1, in Gaussian basis sets with density fitting. Elements beyond Kr have scalar-relativistic core potentials, and lighter ones no relativity.", "search": "The learned potential OrbMol-v2 searched each molecule's shapes, conformers and spins. It sought the path from random guesses with the bonds half made, and by drawing the free molecules together, and followed each saddle down on both sides. Isomers of one complex are taken to interconvert freely.", "structures": "The lowest few forms of each molecule and the lowest path's saddles were relaxed in ωB97X-D3(BJ), in def2-TZVP with def2-SVP on C and H. So were that path's intermediates, and the reactants' complex and the deepest one where the potential binds them by over 34 kJ/mol, in one whole spin. That functional also gave the harmonic vibrations (by finite differences), the dipoles, the Mayer bond orders and the Hirshfeld charges, whose free atoms are spherical, spin-restricted Hartree–Fock ones. A structure that is marked as repeated is ωB97X-V's instead, as are its vibrations.", "energies": "Single points on those structures in def2-TZVPD, with no counterpoise correction. ωB97M-V is the main method, and each molecule has the spin that is lowest in it. Open shells are unrestricted, and so is a singlet saddle, pair's complex or molecule with a partly filled d shell, where ωB97X-D3(BJ) finds that lower. Those states were tested for stability only in that functional, from which the others start. The d⁰ molecules of Cr, Ru and Os were tested too, unless a doubt says otherwise, but are taken as open shells only where all four functionals prefer that by 8 kJ/mol or more, since exact exchange favours it. Other singlet molecules are restricted and untested. r²SCAN has no exact exchange, and usually puts barriers too low. Spin–orbit coupling is left out, but for the levels of free O, OH and halogen atoms, which are from separate first-order PBE0 runs in our DFT code.", "thermal_terms": "Ideal gases at 1 bar, of rigid rotors with unscaled harmonic vibrations, each in one conformer. The entropy of modes under about 100 cm⁻¹ is damped by Grimme's formula. All the methods share these terms.", "rates": "Transition-state theory from the free reactants over each saddle, with Eckart's tunnelling. That is in series with their meeting, as hard spheres 5 Å across, and with the products' parting, by detailed balance with such a meeting (or for a single product, with its falling apart at kT/h). They're forward rates, in the limit of high pressure, with any complex in a steady state. An error of 10 kJ/mol changes one eightfold at 300 °C. The shared entropies' error can be tenfold too, and isn't in the spread."}, "known_errors": ["Against measurements on small molecules, ωB97M-V missed three of our five marks. Its reaction enthalpies are off by 7 kJ/mol on average (8%) in 27 cases with no transition metal, which passed, and by 20 (24%) in 14 with one, which missed. Its 16 rates of abstraction are off threefold on average, which passed. Its 12 other rates are off twentyfold, and their changes between like cases by 106%, which missed. The worst are its only two of transition metals: Ti(NMe2)4 with NH3 is ten million times too slow, for no known reason, and Fe(CO)4 with H2, which changes spin, 20,000 times too fast. Its 20 activation energies are off by 7 kJ/mol (42%), which missed. In that order CCSD(T), which lacks that Ti case, is off by 6%, 16%, elevenfold, eightfold and 21%. Four more cases have no calculated rate. Nearly all the rates are of silanes and germanes, and none is of Mo, W, Ru, Rh or Ir, nor of an exchange between centres, a silylation, an addition to an oxo or a transfer of O.", "In 47 random cases with a rate, most of them small, a separate search from other random starts gave one over ten times higher in 1 (2%), by 300,000 times, and over ten times lower in 2.", "DFT refines only the potential's lowest saddle for a stage, unless that fails. ", "No site's model was checked against a measurement on a surface. So a small difference between two sites may be chance."], "molecules": {"WCl5": {"spin": "doublet", "reacting_bonds": ["W–Cl 2.30 Å, order 1.10"], "charges_e": ["W +0.51"], "dipole_D": 0.77, "symmetry_number": 6}, "cyclo[OSiH2OSiH2OSiH2OSiH2]": {"spin": "singlet", "reacting_bonds": ["Si–O 1.63 Å, order 1.12"], "charges_e": ["Si +0.50"], "dipole_D": 0.0, "symmetry_number": 4}, "W(OSiH2OSiH2OSiH2OSiH2Cl)Cl4": {"spin": "doublet", "reacting_bonds": ["W–O 1.83 Å, order 1.19", "Si–Cl 2.05 Å, order 1.15"], "charges_e": ["W +0.57", "Si +0.40"], "dipole_D": 3.38, "symmetry_number": 1}}, "the_parted_bond_in_the_product": "W–Cl 5.06 Å, order 0.00", "reaction_enthalpy_at_298_K_kJ_mol": {"ωB97M-V": -68.9, "PW6B95-D3(BJ)": -69.5, "PBE0-D3(BJ)": -58.6, "r²SCAN-D4": -49.3, "range": "20.2 kJ/mol, 33% of their mean size", "signs": "agree"}, "of_which_zero_point_kJ_mol": 6.5, "reaction_entropy_at_298_K_J_mol_K": -197.2, "ωB97M-V_reaction_free_energy_at_1_bar_kJ_mol": {"100 °C": 4.4, "200 °C": 23.2, "300 °C": 41.6, "400 °C": 59.7}, "paths": [{"whole_spin": "doublet", "tries": 128, "path": "The lowest found. A lower one may exist.", "stages": [{"repeated": "So it was repeated in ωB97X-V, which gave any structure and vibrations here. ", "saddle_between": "the reactants' complex and the product, by descents on the potential, whose saddle is like this one", "imaginary_mode_cm-1": "171i", "enthalpy_over_the_free_reactants_at_298_K_kJ_mol": {"ωB97M-V": 18.9, "PW6B95-D3(BJ)": 14.7, "PBE0-D3(BJ)": 23.0, "r²SCAN-D4": 30.1, "range": "15.4 kJ/mol, 71% of their mean size", "signs": "agree"}, "of_which_zero_point_kJ_mol": 3.2, "entropy_at_298_K_J_mol_K": -203.4, "parting": ["W–Cl 2.50 Å, order 0.53", "Si–O 2.00 Å, order 0.50"], "forming": ["W–O 1.99 Å, order 0.67", "Si–Cl 2.32 Å, order 0.67"], "charge_on_the_first_reactants_atoms_e": 0.03, "spin_on_them": 0.99, "structure_Å": "W 0.00 0.00 0.00; Cl -0.30 -2.09 -0.72; Cl 1.31 -0.73 1.80; Cl 2.08 0.04 -1.39; Cl -1.20 0.94 -1.74; Cl -1.74 0.34 1.40; O 0.16 2.92 2.65; Si 0.73 2.32 4.06; H 0.50 3.34 5.10; H 0.01 1.06 4.37; O 2.33 2.03 3.95; Si 3.58 2.02 2.91; H 4.22 0.69 2.91; H 4.53 3.09 3.29; O 3.01 2.37 1.41; Si 2.83 1.85 -0.14; H 2.61 2.96 -1.09; H 4.17 1.24 -0.35; O 0.88 1.77 0.28; Si 0.22 3.15 1.05; H -1.15 3.30 0.52; H 1.10 4.27 0.67"}], "lowest_complexes_found": [{"what": "the reactants' complex", "enthalpy_over_the_free_reactants_at_298_K_kJ_mol": {"ωB97M-V": -48.2, "PW6B95-D3(BJ)": -53.3, "PBE0-D3(BJ)": -44.3, "r²SCAN-D4": -36.0, "range": "17.3 kJ/mol, 38% of their mean size", "signs": "agree"}, "entropy_at_298_K_J_mol_K": -192.8, "parting": ["W–Cl 2.32 Å, order 1.02", "Si–O 1.71 Å, order 0.84"], "forming": ["W–O 2.23 Å, order 0.30", "Si–Cl 3.17 Å, order 0.08"], "charge_on_the_first_reactants_atoms_e": -0.05, "spin_on_them": 0.98}]}], "rates": {"°C": [100, 200, 300, 400], "log10_rate_constant_cm3_per_molecule_and_s": {"ωB97M-V": [-19.6, -18.8, -18.2, -17.8], "PW6B95-D3(BJ)": [-19.0, -18.4, -17.9, -17.5], "PBE0-D3(BJ)": [-20.2, -19.3, -18.6, -18.1], "r²SCAN-D4": [-21.2, -20.1, -19.3, -18.7], "range": [2.2, 1.7, 1.4, 1.2]}, "ωB97M-V_log10_chance_per_collision": [-9.9, -9.2, -8.6, -8.2], "ωB97M-V_limited_at_300_°C_by": "a saddle", "ωB97M-V_tunnelling_factor_at_the_highest_saddle": [1.0, 1.0, 1.0, 1.0]}, "doubts": ["An open 5d shell has strong spin–orbit coupling, which is left out, and can move these energies by tens of kJ/mol.", "Some of these results are doubtful; see the notes after them."], "notes_on_the_results": {"doubts": ["In the product the new group has bent back and binds the metal again (W–O 2.27 Å, order 0.26), which lowers its enthalpy and entropy. A surface may not allow that, unless it's by a neighbouring group of the site itself."]}, "run_times": ["search over shapes, conformers and spins, with the learned potential OrbMol-v2, 3 runs (6 to 22 atoms): 26 to 156 s each on 4 vCPUs (AMD EPYC, Intel Xeon).", "ωB97X-D3(BJ) relaxations and vibrations, and single points in four functionals, in PySCF, 2 runs (6 to 16 atoms): 630 to 1,793 s each on 16 vCPUs (AMD EPYC).", "ωB97X-D3(BJ) relaxations and vibrations, and single points in four functionals, in PySCF, 2 runs (22 atoms): 12,382 to 20,611 s each on 32 vCPUs (AMD EPYC).", "search for a reaction's path, with the learned potential OrbMol-v2, 2 runs (22 atoms): 759 to 851 s each on 16 vCPUs (AMD EPYC).", "ωB97X-D3(BJ) saddle search and vibrations, and single points in four functionals, in PySCF (22 atoms): 30,893 s on 32 vCPUs (AMD EPYC).", "ωB97X-V saddle search and vibrations, and single points in four functionals, in PySCF (22 atoms): 17,461 s on 32 vCPUs (AMD EPYC).", "ωB97X-D3(BJ) relaxation of a complex, its vibrations, and single points in four functionals, in PySCF (22 atoms): 17,659 s on 32 vCPUs (Intel Xeon).", "search for forms with a further donor on the metal, with the learned potential OrbMol-v2 (22 atoms): 65 s on 8 vCPUs (Intel Xeon)."]}